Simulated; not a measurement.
{"formula": "NaVF6", "space_group": "C2/m", "property": "Bader charges", "method": {"name": "r²SCAN, with Bader's analysis of the density", "program": "our DFT code", "known_error": "In our tests on over 100 crystals, our DFT code's and VASP's mean charges of an element differed by 0.01 e in the median, and by about 0.3 e at most, in perchlorates, where our DFT code's match a calculation with all the electrons."}, "notes": ["A Bader charge is not an oxidation state: in a salt it's usually smaller, and in an alloy it also counts how the atoms share the space.", "Our own script averages the atoms' charges, and gives any maximum of the density on a bond between two like atoms of a non-metal or metalloid to those atoms.", "The remaining notes are on the crystal's structure and ground state.", "The gap of a halide in r²SCAN is typically 25 to 35% too narrow, by our tests."], "values": {"mean_charges_e": {"Na": 0.92, "V": 2.65, "F": -0.6}, "mean_basin_volumes_Å3": {"Na": 8.2, "V": 5.7, "F": 16.3}}, "structure": {"cell": {"a": 9.574, "b": 5.746, "c": 5.522, "beta": 125.01}, "sites": [["Na", "2a", 0, 0, 0], ["V", "2d", 0, 0.5, 0.5], ["F", "4i", 0.2827, 0, 0.3773], ["F", "8j", 0.0466, 0.281, 0.7644]], "relaxed_in": "r²SCAN", "starting_structure": "a guess, made by putting other elements into another crystal's structure, and relaxing or resizing it with learned potentials"}, "ground_state": {"method": "r²SCAN", "program": "our DFT code", "energy_above_hull_meV_per_atom": 0, "magnetic_order": "none"}, "notes_on_the_results": {"notes": ["The basins leave out 10% of the cell, where the density is under 0.001 electrons per bohr³."]}, "run_times": {"this_property": ["Our DFT code, r²SCAN single point with Bader charges (8 atoms, 300 k-points): 16 s on 4 vCPUs (Intel Xeon)."]}}